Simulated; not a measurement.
{"property": "structure and energy of a dislocation's core", "host": "ZnSe", "host_structure": "zinc-blende", "dislocation": "perfect 60° dislocation", "burgers_vector": "1/2⟨110⟩, 4.01 Å long", "line": "⟨110⟩", "glide_plane": "{111}", "form": "glide set, with a 5/7 ring and a single period (rings as seen along the line)", "series": "The perfect 60° dislocation by host and by form, and the dislocations of ZnSe.", "cell": "A periodic cell of 288 atoms, 8.0 Å long along the line, has two straight dislocations of opposite sign. Each lies 20 Å from the nearest other, and the cell was strained to cancel its mean stress, except along the line. They were begun undissociated, and the cell is too small for widely split partials. The two cores are chemically unlike, and can carry opposite charges, which shifts each one's electrostatic potential.", "method": "Plane-wave PAW DFT, at 0 K, with no vibrations or spin–orbit coupling. Every run has a cutoff of 330 eV (the middle of its fade, and below the program's default for many elements), with the DFT code's larger frozen core for Se, and Gaussian smearing of 0.01 eV. r²SCAN relaxed the structures, at its own lattice. The values in HSE06 and a dielectric-dependent r²SCAN hybrid (15.6% exact exchange, which is 1/ε∞ in r²SCAN) are single points on those. Each supercell's energy follows the DFT code's search for lower electronic states, magnetic ones included. Forces are under 0.005 eV/Å on a 1×1×2 k-mesh that is shifted by a quarter step. The final energies and bands are on Γ-centred meshes, of 1×1×6 in r²SCAN, and 1×1×4 in HSE06 and the dielectric-dependent r²SCAN hybrid.", "search": "Classical potentials, fitted to other crystals of this sort or to this one, relaxed 9527 starts from elasticity, some after heating. DFT relaxed 4 of their low or well-known forms. The learned potential PET-MAD then relaxed 480 random leaps from the lowest, and DFT relaxed 4 of its other forms. Any that then split widely, glided or reacted with its partner is left out, though it may be lower. Only neutral, stoichiometric cells of this period were tried.", "definition": "Energies are for each Å of one dislocation, as the mean of the two. The excess is over the same atoms in the perfect crystal, and depends on this cell. The core's energy is that less the array's anisotropic elastic energy, such that a lone dipole of width d along x has 2 E_core + 2 K ln(d/b). So it depends on the choice of b as the core's radius. The excess volume is the cell's over the crystal's for the same atoms, at the crystal's length along the line. Forms are compared by the core's energy, with r²SCAN's elastic energies in every method.", "known_errors": "This kind of calculation missed its check against measurements. Only 4 of 11 HSE06 level depths were within a factor of 1.5 (median error 61%), and those of partials in CdTe, ZnSe and GaN, which charge each other in these cells, were 680–850% too deep. r²SCAN matched 9 of 11 imaged forms, no better than guessing, missing AlN's edge and GaN's mixed core. Two spacings in CdTe were 1% and 11% too wide. Energies and bond lengths are unchecked. For the lowest forms of 12 partials and Lomer dislocations, a cell with 1.8 times the atoms changed the core's energy by 0.005 eV/Å (2%) on average, and the array's HSE06 gap by 0.05 eV (5%). Split and metallic cores can change several times as much. In 19 random cases, twice as many leaps from another seed found a lower form twice, by up to 0.015 eV/Å (4%), and once missed the first search's, by 0.07 eV/Å (12%). In 58 tests of r²SCAN, PBEsol and RPBE on small cells, these settings gave forces within 0.5% of those at 600 eV with the default cores.", "excess_energy_eV_per_ang": {"r²SCAN": 0.921, "HSE06": 0.924, "dielectric-dependent r²SCAN hybrid": 0.958}, "in_r²SCAN": {"core_energy_eV_per_ang": 0.475, "elastic_energy_eV_per_ang": 0.445, "prefactor_K_eV_per_ang": 0.316, "excess_volume_ang3_per_ang": 0.4, "crystal": {"lattice_ang": {"a": 5.667}, "stiffness_GPa": {"C11": 90, "C12": 53, "C44": 41}}}, "forms": {"energy_over_r²SCAN's_lowest_form_eV_per_ang": {"Zn core: a bonding that the learned potential proposed, split or spread over 8 Å; Se core: a bonding that the learned potential proposed, split or spread over 16 Å": {"r²SCAN": 0.0, "HSE06": 0.0, "dielectric-dependent r²SCAN hybrid": 0.0}, "another bonding, which relaxed from the start 'shuffle set, reconstructed'": {"r²SCAN": 0.009, "HSE06": -0.038, "dielectric-dependent r²SCAN hybrid": -0.027}, "another bonding, which relaxed from the start 'glide set, with a 5/7 ring and its core atoms paired along the line' (rings as seen along the line)": {"dielectric-dependent r²SCAN hybrid": 0.08}}, "caution": "Some of these results are doubtful; see the notes after them.", "starts_that_gave_no_form_of_their_own": {"shuffle set, with a fivefold column": "The two dislocations glided towards each other."}, "notes_on_the_results": {"caution": ["The forms' two cores ended from 20 to 22 Å apart along x. The elastic term makes up for that only roughly: one 60° core of Si differed by 0.06 eV/Å (18%) between 17 and 21 Å."]}}, "Kohn_Sham_levels": {"about": "In eV above the perfect crystal's valence edge, as the potential at the atoms farthest from the cores places it, and at the mesh's k-points. They include the shifts from the array's strain. Where has_gap is false, bands overlap or are partly filled. bands has up to four filled and four empty ones that reach into the gap (in a magnetic cell each is one spin's), each as its lowest and highest level, its filling, and at its end nearest mid-gap its shares within 2.3 bonds of the Zn core and the Se core (where an even spread gives 0.11).", "r²SCAN": {"crystal's_gap": 1.88, "highest_filled_level": 1.05, "lowest_empty_level": 1.23, "has_gap": true}, "HSE06": {"crystal's_gap": 2.42, "highest_filled_level": 1.23, "lowest_empty_level": 1.85, "has_gap": true, "bands": [[0.06, 0.24, 1.0, 0.44, 0.02], [0.06, 0.42, 1.0, 0.58, 0.0], [1.0, 1.18, 1.0, 0.91, 0.0], [1.15, 1.23, 1.0, 0.87, 0.0], [1.85, 2.08, 0.0, 0.0, 0.9], [2.08, 2.13, 0.0, 0.0, 0.9], [2.28, 3.36, 0.0, 0.08, 0.24]]}, "dielectric-dependent r²SCAN hybrid": {"crystal's_gap": 2.83, "highest_filled_level": 1.22, "lowest_empty_level": 2.12, "has_gap": true}}, "structure_in_r²SCAN": {"about": "z is along the line, and y normal to {111}. The atoms nearest to a core are given as element, x, y and z in Å from its middle, and Löwdin charge in e (less the cell's mean). Atoms count as bonded within 1.2 times the crystal's bond, and like ones that share no unlike neighbour within 1.22 times their covalent radii's sum and 1.4 bonds (1.5 if both lack a neighbour). A core is named after the element of most of its oddly bonded atoms.", "cell_ang": [[18.91, -19.69, -0.92], [22.64, 19.69, 0.4], [0.0, 0.0, 8.01]], "Zn core": {"period_ang": 4.01, "in_8.01_ang_of_line": {"rings_of_3_4_5_or_7_atoms": {"5": 2, "7": 6}, "atoms_without_their_four_usual_neighbours": {"Zn bonded to 2 Se and 1 Zn": 2, "Zn bonded to 3 Se and 1 Zn": 2}}, "shortest_and_longest_bonds_ang": {"Zn–Se": [2.39, 2.69], "Zn–Zn": [2.32, 2.32]}, "least_and_greatest_bond_angle_deg": [92, 148], "least_and_greatest_Voronoi_volume_percent_over_the_crystal's": [-5.8, 15.6], "electron's_potential_energy_around_it_over_the_far_atoms'_eV": 0.28, "atoms": ["Zn -0.13 0.95 6.53 0.62", "Zn -0.13 0.95 2.52 0.62", "Zn 2.06 0.78 3.28 0.85", "Zn 2.06 0.78 7.28 0.85", "Se -2.25 -0.13 6.11 -1.19", "Se -2.25 -0.13 2.11 -1.19", "Zn -1.44 -2.48 2.50 1.14", "Zn -1.44 -2.48 6.50 1.14", "Se -0.05 -3.15 0.56 -1.12", "Se -0.05 -3.15 4.57 -1.12", "Se 3.23 -0.12 5.20 -1.19", "Se 3.23 -0.12 1.19 -1.19", "Se -0.55 3.26 5.58 -1.22", "Se -0.55 3.26 1.57 -1.22", "Zn -3.41 0.71 4.07 1.16", "Zn -3.41 0.71 0.06 1.16", "Zn 2.53 -2.45 0.88 1.14", "Zn 2.53 -2.45 4.89 1.14", "Se 2.78 3.21 3.42 -1.20", "Se 2.78 3.21 7.43 -1.20", "Zn -1.62 4.08 3.58 1.16", "Zn -1.62 4.08 7.58 1.16", "Zn 1.72 4.05 1.44 1.16", "Zn 1.72 4.05 5.44 1.16"]}, "Se core": {"period_ang": 4.01, "in_8.01_ang_of_line": {"rings_of_3_4_5_or_7_atoms": {"5": 2, "7": 6}, "atoms_without_their_four_usual_neighbours": {"Se bonded to 1 Se and 2 Zn": 2, "Se bonded to 1 Se and 3 Zn": 2}}, "shortest_and_longest_bonds_ang": {"Zn–Se": [2.38, 2.61], "Se–Se": [2.43, 2.43]}, "least_and_greatest_bond_angle_deg": [85, 133], "least_and_greatest_Voronoi_volume_percent_over_the_crystal's": [-6.7, 12.6], "electron's_potential_energy_around_it_over_the_far_atoms'_eV": -0.26, "atoms": ["Se 0.35 -0.19 4.25 -0.62", "Se 0.35 -0.19 0.24 -0.62", "Se -1.80 -0.22 3.13 -0.67", "Se -1.80 -0.22 7.13 -0.67", "Zn 2.35 0.86 3.31 1.15", "Zn 2.35 0.86 7.32 1.15", "Zn 0.83 -2.60 4.39 1.16", "Zn 0.83 -2.60 0.39 1.16", "Zn -2.70 0.97 1.07 1.14", "Zn -2.70 0.97 5.08 1.14", "Se 3.54 -0.04 1.44 -1.13", "Se 3.54 -0.04 5.45 -1.13", "Zn -2.38 -2.66 2.80 1.16", "Zn -2.38 -2.66 6.81 1.16", "Se 1.82 3.27 7.26 -1.14", "Se 1.82 3.27 3.25 -1.14", "Se -1.37 -3.51 4.78 -1.18", "Se -1.37 -3.51 0.77 -1.18", "Se -1.95 3.29 5.15 -1.13", "Se -1.95 3.29 1.15 -1.13", "Se 1.94 -3.38 2.38 -1.15", "Se 1.94 -3.38 6.39 -1.15", "Zn 0.55 4.03 5.23 1.14", "Zn 0.55 4.03 1.22 1.14"]}}, "run_times": ["r²SCAN relaxations of a clean dipole's atoms and cell, in the DFT code, 8 runs (288 atoms): 634 to 1,470 s each on 16 vCPUs (AMD EPYC).", "r²SCAN single point of a clean dipole, with a search for lower electronic states, in the DFT code (288 atoms): 28 s on one H200.", "HSE06 single point of a clean dipole, with a search for lower electronic states, in the DFT code (288 atoms): 37 s on one H200.", "dielectric-dependent r²SCAN hybrid single point of a clean dipole, with a search for lower electronic states, in the DFT code (288 atoms): 51 s on one H200.", "a search for other forms of the cores, with the learned potential PET-MAD, 3 runs (288 atoms): 662 to 780 s each on 16 vCPUs (AMD EPYC).", "r²SCAN single point of the perfect supercell, with a search for lower electronic states, in the DFT code (288 atoms): 22 s on one H200.", "HSE06 single point of the perfect supercell, with a search for lower electronic states, in the DFT code (288 atoms): 31 s on one H100.", "dielectric-dependent r²SCAN hybrid single point of the perfect supercell, with a search for lower electronic states, in the DFT code (288 atoms): 44 s on one H200."]}